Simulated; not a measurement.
{"series": "Single impacts of Ar on bare Si(100), with buckled dimers (p(2×2)), after adding 13.5 F per nm², along the normal, aimed at point 1 of an evenly scattered sequence", "what_changes": "the impact's energy", "about": "These values are gathered from the members' own records, and the series may have further members that aren't given here. A pair of members is compared in the methods that have both. The methods disagree on it if two put it in opposite orders, each by more than any stated margin, and it's otherwise too close to tell if one is within that margin. Signs are counted likewise. A percentage is null where the mean size is within the margin. Agreement between methods doesn't show that they're right.", "quantities": [{"quantity": "the share of its energy that the projectile takes away, in %", "methods_and_checks": ["Each value is from one trajectory of a neutral atom into a slab at rest, by Born–Oppenheimer dynamics in VASP in the functional that is named. It hasn't been checked against measurements. The periodic cells are small, which can change what leaves and the damage. Such cells were tested against much larger ones with Ar, on a learned potential. Where either cell lost an atom off its top, both lost as many in about 70%. The counts of broken bonds differed by 28% of their mean. Bonds are judged by distance."], "members": [{"member": "15 eV", "note": "In r²SCAN: The Ar is reflected, and keeps 0.95 eV (6.3% of its energy). Nothing else leaves within 320 fs. Once relaxed, atoms of the slab that have moved by over 1 Å: 2 Si and 6 F (the deepest began 0.5 Å beneath the host's top), of which 1 took a like atom's place (1 with no change of bonds, as when a group turns). The furthest move is 2.89 Å. Bonds between its remaining atoms that are broken: 2 Si–Si and 1 Si–F. New ones: 1 Si–Si and 1 Si–F (1.62 to 2.36 Å).", "r²SCAN": 6.3, "PBEsol": 6.4, "RPBE": 8.0}, {"member": "25 eV", "note": "In r²SCAN: The Ar is reflected, and keeps 1.18 eV (4.7% of its energy). Nothing else leaves within 336 fs. Once relaxed, atoms of the slab that have moved by over 1 Å: 3 Si and 6 F (the deepest began 2.4 Å beneath the host's top), of which 1 took a like atom's place (1 with no change of bonds, as when a group turns). The furthest move is 3.06 Å. Bonds between its remaining atoms that are broken: 3 Si–Si and 1 Si–F. New ones: 2 Si–Si and 2 Si–F (1.62 to 2.36 Å).", "r²SCAN": 4.7}, {"member": "35 eV", "note": "In r²SCAN: The Ar is reflected, and keeps 0.99 eV (2.8% of its energy). Knocked off the top: SiF₂. Once relaxed, atoms of the slab that have moved by over 1 Å: 1 Si and 7 F (the deepest began 0.8 Å beneath the host's top), of which 2 took a like atom's place (2 with no change of bonds, as when a group turns). The furthest move is 4.17 Å. Bonds between its remaining atoms that are broken: 2 Si–F and 1 Si–Si. New ones: 3 Si–F and 1 Si–Si (1.72 to 2.41 Å).", "r²SCAN": 2.8}, {"member": "50 eV", "note": "In r²SCAN: The Ar is reflected, and keeps 1.52 eV (3.0% of its energy). Knocked off the top: SiF₂. Once relaxed, atoms of the slab that have moved by over 1 Å: 3 Si and 11 F (the deepest began 2.4 Å beneath the host's top), of which 5 took a like atom's place (5 with no change of bonds, as when a group turns). The furthest move is 6.68 Å. Bonds between its remaining atoms that are broken: 4 Si–Si and 2 Si–F. New ones: 6 Si–Si and 2 Si–F (1.64 to 2.75 Å). Its own record lists a doubt.", "r²SCAN": 3.0}, {"member": "75 eV", "note": "It's left out, since the projectile would have hit what had already been taken out of the cell. In r²SCAN: Knocked off the top: SiF₂. Knocked out through the back: F. Its own record lists a doubt."}]}, {"quantity": "the projectile's greatest depth beneath the host's highest atom, in Å", "methods_and_checks": ["Each value is from one trajectory of a neutral atom into a slab at rest, by Born–Oppenheimer dynamics in VASP in the functional that is named. It hasn't been checked against measurements."], "members": [{"member": "15 eV", "r²SCAN": -1.29, "PBEsol": -1.18, "RPBE": -1.25}, {"member": "25 eV", "r²SCAN": -0.92}, {"member": "35 eV", "r²SCAN": -0.47}, {"member": "50 eV", "note": "Its own record lists a doubt.", "r²SCAN": 0.3}, {"member": "75 eV", "note": "Its own record lists a doubt.", "r²SCAN": 1.61}]}, {"quantity": "the greatest kinetic energy of any of the slab's atoms, in eV", "methods_and_checks": ["Each value is from one trajectory of a neutral atom into a slab at rest, by Born–Oppenheimer dynamics in VASP in the functional that is named. It hasn't been checked against measurements."], "members": [{"member": "15 eV", "r²SCAN": 4.53, "PBEsol": 4.66, "RPBE": 4.52}, {"member": "25 eV", "r²SCAN": 8.69}, {"member": "35 eV", "r²SCAN": 12.8}, {"member": "50 eV", "note": "Its own record lists a doubt.", "r²SCAN": 18.5}, {"member": "75 eV", "note": "Its own record lists a doubt.", "r²SCAN": 27.34}]}, {"quantity": "the potential energy at the step with the greatest force on the projectile, in eV", "methods_and_checks": ["Single points in VASP on structures from one r²SCAN trajectory for each member, counted from the slab at rest and the projectile far away. All the methods share those structures, and what an impact leaves is partly chance, so their agreement doesn't make a jump between members a trend. No such energy has been checked against a measurement."], "members": [{"member": "15 eV", "r²SCAN": 5.68, "r²SCAN+rVV10": 5.58, "PBEsol": 5.44, "RPBE": 6.05}, {"member": "25 eV", "r²SCAN": 8.69, "r²SCAN+rVV10": 8.59, "PBEsol": 8.32, "RPBE": 9.05}, {"member": "35 eV", "r²SCAN": 11.65, "r²SCAN+rVV10": 11.54, "PBEsol": 11.15, "RPBE": 11.99}, {"member": "50 eV", "note": "Its own record lists a doubt.", "r²SCAN": 16.36, "r²SCAN+rVV10": 16.23, "PBEsol": 15.74, "RPBE": 16.78}, {"member": "75 eV", "note": "Its own record lists a doubt.", "r²SCAN": 21.59, "r²SCAN+rVV10": 21.44, "PBEsol": 20.73, "RPBE": 21.92}], "agreement": {"margin": 0.2, "all methods": {"on_each_member's_sign": {"agree": 5, "disagree": 0}, "on_each_pair's_order": {"agree": 10, "disagree": 0}}, "r²SCAN+rVV10 against r²SCAN": {"on_each_member's_sign": {"agree": 5, "disagree": 0}, "on_each_pair's_order": {"agree": 10, "disagree": 0}, "mean_difference": -0.118, "mean_absolute_difference_as_percent_of_the_mean_size": 0.9, "mean_absolute_difference_in_changes_between_members_as_percent_of_their_mean_size": 0.3}, "PBEsol against r²SCAN": {"on_each_member's_sign": {"agree": 5, "disagree": 0}, "on_each_pair's_order": {"agree": 10, "disagree": 0}, "mean_difference": -0.518, "mean_absolute_difference_as_percent_of_the_mean_size": 4.0, "mean_absolute_difference_in_changes_between_members_as_percent_of_their_mean_size": 3.8}, "RPBE against r²SCAN": {"on_each_member's_sign": {"agree": 5, "disagree": 0}, "on_each_pair's_order": {"agree": 10, "disagree": 0}, "mean_difference": 0.364, "mean_absolute_difference_as_percent_of_the_mean_size": 2.8, "mean_absolute_difference_in_changes_between_members_as_percent_of_their_mean_size": 0.5}}}, {"quantity": "the lasting energy of the relaxed slab and of all that left it, in eV", "methods_and_checks": ["Single points in VASP on structures from one r²SCAN trajectory for each member, counted from the slab at rest and the projectile far away. All the methods share those structures, and what an impact leaves is partly chance, so their agreement doesn't make a jump between members a trend. No such energy has been checked against a measurement. The periodic cells are small, which can change what leaves and the damage. Such cells were tested against much larger ones with Ar, on a learned potential. Where either cell lost an atom off its top, both lost as many in about 70%. The counts of broken bonds differed by 28% of their mean. Bonds are judged by distance."], "members": [{"member": "15 eV", "note": "One k-point couples the damage to its periodic images, so each method's value includes +0.00 eV, by which a shifted 2×2 mesh changes r²SCAN's on the same structures.", "r²SCAN": 1.87, "r²SCAN+rVV10": 1.95, "PBEsol": 1.78, "RPBE": 1.52}, {"member": "25 eV", "note": "One k-point couples the damage to its periodic images, so each method's value includes +0.11 eV, by which a shifted 2×2 mesh changes r²SCAN's on the same structures.", "r²SCAN": 2.95, "r²SCAN+rVV10": 2.96, "PBEsol": 2.59, "RPBE": 2.99}, {"member": "35 eV", "note": "One k-point couples the damage to its periodic images, so each method's value includes +0.01 eV, by which a shifted 2×2 mesh changes r²SCAN's on the same structures.", "r²SCAN": 5.68, "r²SCAN+rVV10": 5.89, "PBEsol": 5.02, "RPBE": 4.59}, {"member": "50 eV", "note": "One k-point couples the damage to its periodic images, so each method's value includes +0.30 eV, by which a shifted 2×2 mesh changes r²SCAN's on the same structures. Its own record lists a doubt.", "r²SCAN": 11.01, "r²SCAN+rVV10": 11.16, "PBEsol": 9.38, "RPBE": 9.62}, {"member": "75 eV", "note": "The impact reaches the slab's back, so the slab wasn't relaxed. Its own record lists a doubt."}], "agreement": {"margin": 0.3, "all methods": {"on_each_member's_sign": {"agree": 4, "disagree": 0}, "on_each_pair's_order": {"agree": 6, "disagree": 0}}, "r²SCAN+rVV10 against r²SCAN": {"on_each_member's_sign": {"agree": 4, "disagree": 0}, "on_each_pair's_order": {"agree": 6, "disagree": 0}, "mean_difference": 0.112, "mean_absolute_difference_as_percent_of_the_mean_size": 2.1, "mean_absolute_difference_in_changes_between_members_as_percent_of_their_mean_size": 2.2}, "PBEsol against r²SCAN": {"on_each_member's_sign": {"agree": 4, "disagree": 0}, "on_each_pair's_order": {"agree": 6, "disagree": 0}, "mean_difference": -0.685, "mean_absolute_difference_as_percent_of_the_mean_size": 12.7, "mean_absolute_difference_in_changes_between_members_as_percent_of_their_mean_size": 16.3}, "RPBE against r²SCAN": {"on_each_member's_sign": {"agree": 4, "disagree": 0}, "on_each_pair's_order": {"agree": 6, "disagree": 0}, "mean_difference": -0.698, "mean_absolute_difference_as_percent_of_the_mean_size": 13.3, "mean_absolute_difference_in_changes_between_members_as_percent_of_their_mean_size": 16.7}}}]}